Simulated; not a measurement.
{"formula": "FrNaTe", "space_group": "P4/nmm", "property": "band gap", "method": {"name": "HSE06, without phonons or spin–orbit coupling, but for the values that name the coupling", "program": "dft", "known_error": "In our tests on 150 semiconductors to which it gave 1 to 4 eV, HSE06 missed the measured gap by 0.3 eV on average, and was up to about 1 eV too narrow in ionic ones."}, "notes": ["The change that spin–orbit coupling makes to the gap is from HSE06 made self-consistent with it.", "In our tests on 16 gaps under 4 eV, HSE06 with the coupling was 0.2 eV narrower than measured on average, and it can be 1 eV narrower in an ionic crystal.", "The remaining notes are on the crystal's structure and ground state.", "Nearly all the compounds of Fr from which the hull is built are copies of like elements' compounds, so a missing competing phase is likelier than usual."], "structure": {"origin_choice": 2, "cell": {"a": 5.313, "c": 8.64}, "sites": [["Fr", "2c", 0.25, 0.25, 0.3477], ["Na", "2a", 0.75, 0.25, 0], ["Te", "2c", 0.25, 0.25, 0.8049]], "relaxed_in": "r²SCAN+rVV10", "starting_structure": "a guess, made by putting other elements into another crystal's structure, with its cell estimated from like compounds, by learned potentials and a fit to DFT's volumes"}, "values": {"band_gap_eV": 2.48, "gap_type": "indirect", "valence_top_at": "Z", "conduction_bottom_at": "Γ", "least_direct_gap_eV": 2.59, "least_direct_gap_at": "Γ", "band_gap_with_spin_orbit_eV": 2.16, "least_direct_gap_with_spin_orbit_eV": 2.29}, "ground_state": {"method": "r²SCAN+rVV10", "program": "dft", "energy_above_hull_meV_per_atom": 0, "band_gap_eV": 2.19, "band_gap_with_spin_orbit_eV": 1.92, "magnetic_order": "none"}, "run_times": {"this_property": ["HSE06 single point with band energies, 2 runs (6 atoms): 6 s (18 k-points, bands at 1 k-point) and 17 s (75 k-points, bands at 5 k-points) on 16 vCPUs (Intel Xeon).", "HSE06+SOC single point with band energies (6 atoms, 18 k-points, bands at 1 k-point): 3.2 min on 32 vCPUs (Intel Xeon).", "Together these used 1.8 vCPU-hours."]}}